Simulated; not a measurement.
{"subject": "Diffusion of H as an interstitial, at charge +1, along the Σ7 (321)[-111] symmetric tilt boundary of Si (diamond)", "series": ["Interstitials diffusing along the Σ7 (321)[-111] symmetric tilt boundary of Si (diamond), in which the moving element or its charge changes", "Diffusion of H as an interstitial, at charge +1, along grain boundaries of Si (diamond), in which the boundary changes"], "method": "Plane-wave PAW r²SCAN, at a cutoff of 510 eV, with no spin–orbit coupling, zero-point energy, tunnelling or entropy. The periodic cell has 252 sites and one defect, 12.2 Å from its images. Its size is fixed, as are the atoms at its second boundary, 15.3 Å away. The perfect crystal's cell has 216 sites, and meshes that are about as dense. A learned potential proposed the defect's forms and the hops between them, some of several atoms at once, within about 4.5 Å of the boundary. An optimiser of ours then relaxed on r²SCAN's forces the forms that might be lowest, and the forms and saddles of the lowest routes, aiming at 0.03 eV/Å, on 3 k-points and with a Gaussian smearing of 0.01 eV. Those runs had no spin. For some lesser hop it found only a path that stays under the route's top, and no saddle. Hops in which atoms pass from site to site in a ring round the cell were left out. Each relaxed hop was traced from end to end, in steps that move no atom by more than about 0.7 Å, so a short one may have no points but its ends and its top. No frequencies were calculated. Each energy is a single point on 3 k-points, with a search for lower electronic states, extrapolated from a smearing of 0.01 eV. In the hybrids that search is the program's lighter one. The other methods are such single points on r²SCAN's deciding structures, on 3 k-points, scaled to their own volume of Si: HSE06 (480 eV, lengths × 0.999), DD-PBE0 (480 eV, lengths × 1.0024) and PBEsol (480 eV, lengths × 0.9978). Lengths, charges and moments are r²SCAN's. DD-PBE0 is a dielectric-dependent hybrid, whose share of exact exchange, 0.085, is one over r²SCAN's electronic permittivity of the host. The cell's charge is fixed, on a uniform background, with no correction for its images. Levels are means over the k-points, counted from the perfect crystal's valence edge. One with little share near the defect is the host's. The cell's charge bends the bands, and so shifts them by tenths of an eV or more. A route is a chain of hops that carries H on without end, at least partly along the named direction, and its migration barrier is its highest point over that defect's lowest form. Each migration barrier counts from the lowest state in its own cell, so where the boundary binds the mover it can have a higher one than the crystal and still carry more.", "known_errors": "In random cases with a gap, a second search, twice as hard and on another potential, changed the easiest direction's value by 0.14 eV on average (10% of the mean value), and by over 0.1 eV in 2 of 12, and the other direction's by 0.05 eV on average (3% of the mean value), and by over 0.1 eV in 1 of 10. In tests, mostly of metals' grain boundaries, a new search in a cell of about twice the area changed the easiest direction's value by 0.15 eV on average (8% of the mean value), and by over 0.1 eV in 7 of 12, and the other direction's by 0.13 eV on average (6% of the mean value), and by over 0.1 eV in 3 of 11. One ordered boundary or interface at 0 K isn't a real one, which is more disordered and has many routes.", "lab_check": "Too few measurements could be compared to pass or fail our migration barriers in semiconductors. The mean error of r²SCAN was 1.39 eV for 5 activation energies of guests in polycrystalline Si, two of them of one guest (51% of their size, with 4 of ours too low). A dopant's measured one includes the cost of forming the defect that carries it, which a migration barrier doesn't. Counted instead from the dopant on its site, as we did only afterwards, As's two values are 30 and 33% too low.", "clean_boundary": {"method": "r²SCAN", "crystal": "diamond", "sigma": 7, "disorientation_deg": 38.21, "energy_J_m2": 0.729, "excess_volume_A": 0.06, "work_of_separation_J_m2": 2.62, "roomiest_hole_radius_A": 2.76, "roomiest_hole_radius_in_the_bulk_A": 2.36, "repeat_in_coincidence_cells": 1, "found_by": "A search of 673 trials on interatomic potentials, ranked by the learned PET-MAD, varied the grains' slide, the boundary's number of atoms and its repeat, at the crystal's composition. r²SCAN relaxed the lowest candidates, and this is the lowest of those that ended soundly, or the simplest that ties with it."}, "gap_of_the_perfect_crystal_eV": {"r²SCAN": 0.77, "HSE06": 1.14, "DD-PBE0": 0.99, "PBEsol": 0.47}, "in_the_perfect_crystal": [{"defect": "H as an interstitial", "searched": {"PET-MAD": {"starts": 51, "forms": 2, "paths": 15}, "r²SCAN": {"forms": 1, "paths": 1, "further_tops_looked_at": 2}}, "forms": [{"form": "A", "H": {"neighbours_A": {"Si": [1.58, 1.59]}, "next_atom_beyond_those_A": 3.04, "Voronoi_volume_A3": 18.4, "Bader_charge_e": -0.77}, "levels": {"r²SCAN": {"highest_filled": {"eV": -0.17, "share_near_the_defect": 0.02}, "lowest_empty": {"eV": 0.74, "share_near_the_defect": 0.39}}, "HSE06": {"highest_filled": {"eV": -0.17, "share_near_the_defect": 0.02}, "lowest_empty": {"eV": 1.13, "share_near_the_defect": 0.36}}}, "over_the_lowest_form_eV": {"r²SCAN": 0.0}}], "main_hops": [{"hop": 1, "between_forms": ["A", "A"], "atoms_that_move_A": [["H", 1.96]], "H_at_the_top": {"neighbours_A": {"Si": [1.57, 1.99, 1.99]}, "next_atom_beyond_those_A": 3.03, "Voronoi_volume_A3": 14.7, "Bader_charge_e": -0.7}, "levels": {"r²SCAN": {"highest_filled": {"eV": -0.17, "share_near_the_defect": 0.04}, "lowest_empty": {"eV": 0.72, "share_near_the_defect": 0.47}}, "HSE06": {"highest_filled": {"eV": -0.17, "share_near_the_defect": 0.04}, "lowest_empty": {"eV": 1.1, "share_near_the_defect": 0.45}}}, "top_over_its_two_ends_eV": {"r²SCAN": [0.48, 0.48]}, "top_over_the_lowest_form_eV": {"r²SCAN": 0.48}}], "lowest_route_in_any_direction": {"hops_in_a_repeat": 2, "repeat_A": 3.85, "highest_hop": 1, "migration_barrier_eV": {"r²SCAN": 0.48, "HSE06": 0.5, "DD-PBE0": 0.46, "PBEsol": 0.31}}}], "at_the_boundary": [{"defect": "H as an interstitial", "searched": {"PET-MAD": {"starts": 224, "forms": 82, "paths": 276}, "r²SCAN": {"forms": 27, "paths": 18, "further_tops_looked_at": 23}}, "forms": [{"form": "A", "H": {"height_A": 0.05, "neighbours_A": {"Si": [1.71, 1.74]}, "next_atom_beyond_those_A": 3.07, "Voronoi_volume_A3": 22.6}, "levels": {"r²SCAN": {"highest_filled": {"eV": -0.23, "share_near_the_defect": 0.0}, "lowest_empty": {"eV": 0.4, "share_near_the_defect": 0.48}}, "HSE06": {"highest_filled": {"eV": -0.22, "share_near_the_defect": 0.0}, "lowest_empty": {"eV": 0.77, "share_near_the_defect": 0.49}}}, "over_the_lowest_form_eV": {"r²SCAN": 0.0}}, {"form": "B", "H": {"height_A": 1.08, "neighbours_A": {"Si": [1.61, 1.63]}, "next_atom_beyond_those_A": 2.89, "Voronoi_volume_A3": 17.2}, "levels": {"r²SCAN": {"highest_filled": {"eV": -0.22, "share_near_the_defect": 0.0}, "lowest_empty": {"eV": 0.95, "share_near_the_defect": 0.11}}}, "over_the_lowest_form_eV": {"r²SCAN": 0.36}}, {"form": "C", "H": {"height_A": 1.42, "neighbours_A": {"Si": [1.62, 1.65]}, "next_atom_beyond_those_A": 2.88, "Voronoi_volume_A3": 18.2}, "levels": {"r²SCAN": {"highest_filled": {"eV": -0.23, "share_near_the_defect": 0.0}, "lowest_empty": {"eV": 0.68, "share_near_the_defect": 0.44}}}, "over_the_lowest_form_eV": {"r²SCAN": 0.37}}, {"form": "D", "H": {"height_A": 0.24, "neighbours_A": {"Si": [1.5]}, "next_atom_beyond_those_A": 2.46, "Voronoi_volume_A3": 18.3}, "levels": {"r²SCAN": {"highest_filled": {"eV": -0.22, "share_near_the_defect": 0.0}, "lowest_empty": {"eV": 0.23, "share_near_the_defect": 0.11}}}, "over_the_lowest_form_eV": {"r²SCAN": 0.38}}, {"form": "E", "H": {"height_A": 1.12, "neighbours_A": {"Si": [1.6, 1.6]}, "next_atom_beyond_those_A": 2.63, "Voronoi_volume_A3": 14.3}, "levels": {"r²SCAN": {"highest_filled": {"eV": -0.22, "share_near_the_defect": 0.0}, "lowest_empty": {"eV": 0.88, "share_near_the_defect": 0.2}}}, "over_the_lowest_form_eV": {"r²SCAN": 0.43}}, {"form": "F", "H": {"height_A": 2.01, "neighbours_A": {"Si": [1.58, 1.65]}, "next_atom_beyond_those_A": 2.43, "Voronoi_volume_A3": 14.8}, "levels": {"r²SCAN": {"highest_filled": {"eV": -0.22, "share_near_the_defect": 0.0}, "lowest_empty": {"eV": 0.94, "share_near_the_defect": 0.15}}}, "over_the_lowest_form_eV": {"r²SCAN": 0.45}}, {"form": "G", "H": {"height_A": 1.76, "neighbours_A": {"Si": [1.6, 1.64]}, "next_atom_beyond_those_A": 2.83, "Voronoi_volume_A3": 19.4}, "levels": {"r²SCAN": {"highest_filled": {"eV": -0.23, "share_near_the_defect": 0.0}, "lowest_empty": {"eV": 0.72, "share_near_the_defect": 0.42}}}, "over_the_lowest_form_eV": {"r²SCAN": 0.55}}, {"form": "H", "H": {"height_A": 0.29, "neighbours_A": {"Si": [1.61, 1.63]}, "next_atom_beyond_those_A": 2.81, "Voronoi_volume_A3": 18.0}, "levels": {"r²SCAN": {"highest_filled": {"eV": -0.23, "share_near_the_defect": 0.0}, "lowest_empty": {"eV": 0.88, "share_near_the_defect": 0.24}}}, "over_the_lowest_form_eV": {"r²SCAN": 0.59}}, {"form": "I", "H": {"height_A": 0.35, "neighbours_A": {"Si": [1.6, 1.6]}, "next_atom_beyond_those_A": 2.79, "Voronoi_volume_A3": 16.5}, "levels": {"r²SCAN": {"highest_filled": {"eV": -0.23, "share_near_the_defect": 0.0}, "lowest_empty": {"eV": 0.91, "share_near_the_defect": 0.19}}}, "over_the_lowest_form_eV": {"r²SCAN": 0.69}}, {"form": "J", "H": {"height_A": 1.81, "neighbours_A": {"Si": [1.59, 1.61]}, "next_atom_beyond_those_A": 2.45, "Voronoi_volume_A3": 15.9}, "levels": {"r²SCAN": {"highest_filled": {"eV": -0.22, "share_near_the_defect": 0.0}, "lowest_empty": {"eV": 0.9, "share_near_the_defect": 0.22}}}, "over_the_lowest_form_eV": {"r²SCAN": 0.7}}], "main_hops": [{"hop": 1, "between_forms": ["B", "I"], "atoms_that_move_A": [["H", 1.69]], "H_at_the_top": {"height_A": 0.51, "neighbours_A": {"Si": [1.56]}, "next_atom_beyond_those_A": 1.99, "Voronoi_volume_A3": 15.8}, "levels": {"r²SCAN": {"highest_filled": {"eV": -0.23, "share_near_the_defect": 0.01}, "lowest_empty": {"eV": 0.71, "share_near_the_defect": 0.48}}}, "top_over_its_two_ends_eV": {"r²SCAN": [0.5, 0.18]}, "top_over_the_lowest_form_eV": {"r²SCAN": 0.87}}, {"hop": 2, "between_forms": ["A", "C"], "atoms_that_move_A": [["H", 2.03]], "H_at_the_top": {"height_A": 0.67, "neighbours_A": {"Si": [1.53]}, "next_atom_beyond_those_A": 2.48, "Voronoi_volume_A3": 17.6}, "levels": {"r²SCAN": {"highest_filled": {"eV": -0.23, "share_near_the_defect": 0.01}, "lowest_empty": {"eV": -0.0, "share_near_the_defect": 0.49}}}, "top_over_its_two_ends_eV": {"r²SCAN": [0.92, 0.55]}, "top_over_the_lowest_form_eV": {"r²SCAN": 0.92}}, {"hop": 3, "between_forms": ["A", "G"], "atoms_that_move_A": [["H", 1.86]], "H_at_the_top": {"height_A": 0.89, "neighbours_A": {"Si": [1.53]}, "next_atom_beyond_those_A": 2.22, "Voronoi_volume_A3": 20.0}, "levels": {"r²SCAN": {"highest_filled": {"eV": -0.23, "share_near_the_defect": 0.01}, "lowest_empty": {"eV": 0.28, "share_near_the_defect": 0.54}}, "HSE06": {"highest_filled": {"eV": -0.22, "share_near_the_defect": 0.01}, "lowest_empty": {"eV": 0.59, "share_near_the_defect": 0.56}}}, "top_over_its_two_ends_eV": {"r²SCAN": [0.93, 0.38]}, "top_over_the_lowest_form_eV": {"r²SCAN": 0.93}}, {"hop": 4, "between_forms": ["G", "D"], "atoms_that_move_A": [["H", 1.93]], "H_at_the_top": {"height_A": 0.9, "neighbours_A": {"Si": [1.53]}, "next_atom_beyond_those_A": 2.22, "Voronoi_volume_A3": 20.0}, "levels": {"r²SCAN": {"highest_filled": {"eV": -0.23, "share_near_the_defect": 0.01}, "lowest_empty": {"eV": 0.28, "share_near_the_defect": 0.52}}}, "top_over_its_two_ends_eV": {"r²SCAN": [0.38, 0.55]}, "top_over_the_lowest_form_eV": {"r²SCAN": 0.93}}, {"hop": 5, "between_forms": ["C", "J"], "atoms_that_move_A": [["H", 1.83]], "H_at_the_top": {"height_A": 1.8, "neighbours_A": {"Si": [1.6, 1.84, 1.98]}, "next_atom_beyond_those_A": 2.94, "Voronoi_volume_A3": 15.2}, "levels": {"r²SCAN": {"highest_filled": {"eV": -0.23, "share_near_the_defect": 0.01}, "lowest_empty": {"eV": 0.78, "share_near_the_defect": 0.35}}, "HSE06": {"highest_filled": {"eV": -0.22, "share_near_the_defect": 0.01}, "lowest_empty": {"eV": 1.16, "share_near_the_defect": 0.34}}}, "top_over_its_two_ends_eV": {"r²SCAN": [0.57, 0.23]}, "top_over_the_lowest_form_eV": {"r²SCAN": 0.94}}, {"hop": 6, "between_forms": ["E", "F"], "atoms_that_move_A": [["H", 2.03]], "H_at_the_top": {"height_A": 0.96, "neighbours_A": {"Si": [1.57]}, "next_atom_beyond_those_A": 1.92, "Voronoi_volume_A3": 12.2}, "levels": {"r²SCAN": {"highest_filled": {"eV": -0.22, "share_near_the_defect": 0.01}, "lowest_empty": {"eV": 0.75, "share_near_the_defect": 0.45}}}, "top_over_its_two_ends_eV": {"r²SCAN": [0.52, 0.5]}, "top_over_the_lowest_form_eV": {"r²SCAN": 0.95}}, {"hop": 7, "between_forms": ["E", "H"], "atoms_that_move_A": [["H", 2.24]], "H_at_the_top": {"height_A": 0.84, "neighbours_A": {"Si": [1.57, 1.72]}, "next_atom_beyond_those_A": 2.36, "Voronoi_volume_A3": 13.8}, "levels": {"r²SCAN": {"highest_filled": {"eV": -0.22, "share_near_the_defect": 0.01}, "lowest_empty": {"eV": 0.83, "share_near_the_defect": 0.39}}, "HSE06": {"highest_filled": {"eV": -0.21, "share_near_the_defect": 0.01}, "lowest_empty": {"eV": 1.21, "share_near_the_defect": 0.37}}}, "top_over_its_two_ends_eV": {"r²SCAN": [0.55, 0.39]}, "top_over_the_lowest_form_eV": {"r²SCAN": 0.98}}, {"hop": 8, "between_forms": ["B", "H"], "atoms_that_move_A": [["H", 1.94]], "H_at_the_top": {"height_A": 1.11, "neighbours_A": {"Si": [1.58, 1.94, 2.09]}, "next_atom_beyond_those_A": 2.82, "Voronoi_volume_A3": 15.1}, "levels": {"r²SCAN": {"highest_filled": {"eV": -0.22, "share_near_the_defect": 0.01}, "lowest_empty": {"eV": 0.82, "share_near_the_defect": 0.39}}, "HSE06": {"highest_filled": {"eV": -0.21, "share_near_the_defect": 0.01}, "lowest_empty": {"eV": 1.19, "share_near_the_defect": 0.38}}}, "top_over_its_two_ends_eV": {"r²SCAN": [0.63, 0.4]}, "top_over_the_lowest_form_eV": {"r²SCAN": 0.99}}], "lowest_route_along_[-111]": {"hops_in_a_repeat": 9, "repeat_A": {"[-111]": 9.43, "[1-45]": 0.0}, "highest_hop": 5, "migration_barrier_eV": {"r²SCAN": 0.94, "HSE06": 0.98, "DD-PBE0": 0.9, "PBEsol": 0.75}}, "lowest_route_along_[1-45]": {"hops_in_a_repeat": 6, "repeat_A": {"[-111]": 3.14, "[1-45]": 5.88}, "highest_hop": 8, "migration_barrier_eV": {"r²SCAN": 0.99, "HSE06": 0.98, "DD-PBE0": 0.94, "PBEsol": 0.78}}}], "result": {"in the perfect crystal": {"migration_barrier_eV": {"r²SCAN": 0.48, "HSE06": 0.5, "DD-PBE0": 0.46, "PBEsol": 0.31}}, "along [-111]": {"migration_barrier_eV": {"r²SCAN": 0.94, "HSE06": 0.98, "DD-PBE0": 0.9, "PBEsol": 0.75}}, "along [1-45]": {"migration_barrier_eV": {"r²SCAN": 0.99, "HSE06": 0.98, "DD-PBE0": 0.94, "PBEsol": 0.78}}, "easiest_direction_less_the_perfect_crystal_eV": {"r²SCAN": 0.46, "HSE06": 0.48, "DD-PBE0": 0.44, "PBEsol": 0.44}, "agreement": "The methods agree on the sign. In r²SCAN, HSE06, DD-PBE0 and PBEsol the migration barrier is higher along the boundary. They span 0.04 eV, or 8% of the largest. A charged cell gives no segregation energy, so this doesn't say whether the boundary carries more or less than the crystal. A barrier can be higher only because the defect is bound.", "log10_rates": {"about": "The common logarithm of (kT/h) exp(−E/kT), per second, with that migration barrier as E. The prefactor is assumed, and entropies and correlation are left out, so it may be off by a few powers of ten. It's for a defect that is already there.", "at_400_C": {"easiest direction": {"r²SCAN": 6.1, "HSE06": 5.8, "DD-PBE0": 6.4, "PBEsol": 7.5, "spread": 1.7}, "perfect crystal": {"r²SCAN": 9.6, "HSE06": 9.4, "DD-PBE0": 9.7, "PBEsol": 10.8, "spread": 1.4}}, "at_1000_C": {"easiest direction": {"r²SCAN": 9.7, "HSE06": 9.5, "DD-PBE0": 9.9, "PBEsol": 10.5, "spread": 1.0}, "perfect crystal": {"r²SCAN": 11.5, "HSE06": 11.4, "DD-PBE0": 11.6, "PBEsol": 12.2, "spread": 0.8}}}}, "structures": {"of": "H as an interstitial, at the boundary, relaxed in r²SCAN", "cell_A": [[12.5729, -5.8805, 0.0], [3.1432, 11.7609, 0.0], [0.0, 0.0, 30.6674]], "boundary_at_z_A": 15.33, "symbols": "Si Si Si Si Si Si Si Si Si Si Si Si Si Si Si Si Si Si Si Si Si Si Si Si Si Si Si Si Si Si Si Si Si Si Si Si Si Si Si Si Si Si Si Si Si Si Si Si Si Si Si Si Si Si Si Si Si Si Si Si Si Si Si Si Si Si Si Si Si Si Si Si Si Si Si Si Si Si Si Si Si Si Si Si Si Si Si Si Si Si Si Si Si Si Si Si Si Si Si Si Si Si Si Si Si Si Si Si Si Si Si Si Si Si Si Si Si Si Si Si Si Si Si Si Si Si Si Si Si Si Si Si Si Si Si Si Si Si Si Si Si Si Si Si Si Si Si Si Si Si Si Si Si Si Si Si Si Si Si Si Si Si Si Si Si Si Si Si Si Si Si Si Si Si Si Si Si Si Si Si Si Si Si Si Si Si Si Si Si Si Si Si Si Si Si Si Si Si Si Si Si Si Si Si Si Si Si Si Si Si Si Si Si Si Si Si Si Si Si Si Si Si Si Si Si Si Si Si Si Si Si Si Si Si Si Si Si Si Si Si Si Si Si Si Si Si Si Si Si Si Si Si H", "lowest_form_A": [[3.54, 4.11, 0.16], [2.74, 6.13, 0.96], [0.42, 6.31, 1.09], [0.44, 2.55, 1.24], [-0.37, 8.4, 1.69], [2.58, 3.0, 29.02], [0.3, 2.9, 29.39], [0.38, 6.83, 29.52], [2.65, 7.54, 29.79], [2.7, 9.84, 30.5], [12.96, 4.11, 0.16], [12.17, 6.13, 0.96], [9.85, 6.31, 1.09], [9.87, 2.55, 1.24], [9.06, 8.4, 1.69], [12.01, 3.0, 29.02], [9.72, 2.9, 29.39], [9.81, 6.83, 29.52], [12.08, 7.54, 29.79], [12.13, 9.84, 30.5], [9.82, 9.99, 0.16], [9.02, 12.01, 0.96], [6.7, 12.19, 1.09], [6.73, 8.43, 1.24], [5.92, 14.28, 1.69], [8.86, 8.88, 29.02], [6.58, 8.78, 29.39], [6.67, 12.71, 29.52], [8.94, 13.42, 29.79], [8.99, 15.72, 30.5], [3.51, 10.39, 2.04], [-0.45, 4.5, 2.21], [-0.32, 0.8, 2.73], [3.64, 6.7, 2.99], [2.76, 8.8, 3.61], [0.41, 8.83, 3.81], [0.41, 5.0, 4.37], [2.78, 5.06, 4.44], [0.44, 1.22, 4.99], [-0.37, 7.08, 5.15], [3.57, 9.23, 5.78], [-0.35, 3.3, 5.8], [2.78, 11.32, 6.5], [3.57, 5.47, 6.59], [2.78, 7.58, 7.27], [0.42, 7.52, 7.32], [0.43, 3.73, 7.98], [2.78, 3.76, 8.01], [-2.71, 5.84, 8.72], [-0.35, 5.82, 8.75], [-0.36, 2.05, 9.41], [3.57, 8.01, 9.44], [3.56, 4.2, 10.19], [2.77, 10.08, 10.24], [2.8, 6.34, 10.89], [0.44, 6.24, 10.92], [-0.35, 8.34, 11.58], [0.4, 2.45, 11.59], [-0.4, 4.54, 12.34], [3.55, 10.49, 12.48], [3.59, 6.82, 13.07], [-0.33, 0.86, 13.17], [0.56, 8.76, 13.68], [2.85, 8.86, 14.06], [2.76, 4.96, 14.18], [0.5, 4.23, 14.46], [0.45, 1.92, 15.17], [-0.4, 7.66, 15.49], [0.4, 5.63, 16.29], [2.72, 5.48, 16.42], [2.7, 9.22, 16.57], [3.44, 3.37, 17.05], [-0.36, 1.38, 17.38], [3.59, 7.28, 17.56], [3.46, 10.96, 18.08], [-0.5, 5.07, 18.33], [0.37, 2.97, 18.97], [2.71, 2.94, 19.19], [2.73, 6.78, 19.72], [0.36, 6.71, 19.79], [2.71, 10.55, 20.34], [3.51, 4.69, 20.51], [-0.43, 2.54, 21.14], [3.5, 8.47, 21.15], [0.36, 0.44, 21.86], [-0.42, 6.3, 21.95], [0.37, 4.19, 22.62], [2.72, 4.24, 22.68], [2.72, 8.04, 23.34], [0.36, 8.0, 23.37], [5.86, 5.93, 24.1], [3.5, 5.95, 24.1], [3.51, 9.72, 24.78], [-0.42, 3.76, 24.79], [-0.42, 7.56, 25.55], [0.38, 1.69, 25.6], [0.34, 5.42, 26.25], [2.7, 5.53, 26.28], [3.51, 3.42, 26.92], [2.74, 9.31, 26.95], [3.56, 7.22, 27.68], [-0.41, 1.27, 27.82], [-0.45, 4.96, 28.42], [3.48, 10.91, 28.51], [12.94, 10.39, 2.04], [8.98, 4.5, 2.2], [9.11, 0.8, 2.73], [13.08, 6.7, 2.99], [12.19, 8.8, 3.61], [9.85, 8.83, 3.81], [9.85, 4.99, 4.36], [12.22, 5.05, 4.44], [9.87, 1.22, 4.99], [9.06, 7.08, 5.14], [13.0, 9.23, 5.78], [9.08, 3.3, 5.8], [12.22, 11.32, 6.5], [13.0, 5.47, 6.6], [12.21, 7.58, 7.26], [9.86, 7.52, 7.31], [9.86, 3.73, 7.98], [12.22, 3.76, 8.02], [6.72, 5.85, 8.68], [9.08, 5.82, 8.74], [9.07, 2.05, 9.42], [13.0, 8.0, 9.43], [13.0, 4.2, 10.2], [12.21, 10.07, 10.24], [12.24, 6.34, 10.9], [9.89, 6.24, 10.92], [9.07, 8.34, 11.58], [9.85, 2.46, 11.59], [9.05, 4.54, 12.33], [12.99, 10.48, 12.47], [13.02, 6.81, 13.08], [9.13, 0.85, 13.16], [10.0, 8.76, 13.68], [12.28, 8.86, 14.06], [12.19, 4.94, 14.18], [9.91, 4.23, 14.46], [9.86, 1.93, 15.17], [9.04, 7.66, 15.5], [9.83, 5.63, 16.29], [12.15, 5.46, 16.43], [12.14, 9.22, 16.57], [12.94, 3.36, 17.03], [9.09, 1.38, 17.39], [13.02, 7.27, 17.55], [12.9, 10.96, 18.08], [8.96, 5.07, 18.35], [9.82, 2.97, 18.97], [12.17, 2.94, 19.15], [12.17, 6.78, 19.72], [9.81, 6.72, 19.8], [12.14, 10.55, 20.34], [12.95, 4.68, 20.5], [9.01, 2.54, 21.14], [12.93, 8.46, 21.15], [9.79, 0.44, 21.86], [9.01, 6.3, 21.95], [9.8, 4.19, 22.62], [12.16, 4.24, 22.67], [12.15, 8.04, 23.34], [9.79, 8.0, 23.38], [15.29, 5.93, 24.07], [12.93, 5.95, 24.1], [12.94, 9.71, 24.78], [9.01, 3.76, 24.79], [9.01, 7.56, 25.56], [9.81, 1.69, 25.59], [9.78, 5.42, 26.25], [12.13, 5.52, 26.27], [12.94, 3.42, 26.92], [12.17, 9.3, 26.95], [12.99, 7.22, 27.68], [9.02, 1.27, 27.82], [8.98, 4.96, 28.42], [12.91, 10.91, 28.51], [9.79, 16.27, 2.04], [5.84, 10.38, 2.21], [5.97, 6.68, 2.72], [9.93, 12.58, 2.99], [9.04, 14.68, 3.61], [6.7, 14.71, 3.81], [6.7, 10.88, 4.36], [9.07, 10.93, 4.43], [6.72, 7.11, 4.98], [5.92, 12.97, 5.15], [9.86, 15.11, 5.77], [5.93, 9.19, 5.8], [9.07, 17.21, 6.48], [9.86, 11.34, 6.59], [9.06, 13.45, 7.25], [6.71, 13.4, 7.32], [6.72, 9.61, 7.98], [9.07, 9.63, 8.0], [3.57, 11.72, 8.72], [5.93, 11.7, 8.74], [5.92, 7.94, 9.42], [9.86, 13.88, 9.41], [9.86, 10.05, 10.17], [9.05, 15.96, 10.17], [9.08, 12.19, 10.83], [6.72, 12.11, 10.92], [5.91, 14.22, 11.55], [6.7, 8.34, 11.6], [5.88, 10.42, 12.34], [9.87, 16.43, 12.36], [9.92, 12.59, 12.99], [5.94, 6.75, 13.17], [6.79, 14.64, 13.67], [9.08, 14.66, 13.65], [9.05, 10.81, 14.18], [6.78, 10.1, 14.46], [6.74, 7.8, 15.17], [5.9, 13.52, 15.5], [6.69, 11.5, 16.3], [9.01, 11.35, 16.42], [8.92, 15.11, 16.97], [9.8, 9.25, 17.02], [5.92, 7.29, 17.39], [9.9, 13.1, 17.61], [9.77, 16.93, 18.2], [5.78, 10.95, 18.34], [6.68, 8.86, 18.97], [9.02, 8.82, 19.15], [9.01, 12.64, 19.76], [6.64, 12.59, 19.79], [8.99, 16.43, 20.42], [9.81, 10.55, 20.52], [5.86, 8.42, 21.14], [9.79, 14.34, 21.17], [6.66, 6.34, 21.9], [5.86, 12.18, 21.95], [6.66, 10.07, 22.62], [9.01, 10.12, 22.69], [9.0, 13.91, 23.35], [6.65, 13.88, 23.37], [12.15, 11.81, 24.07], [9.79, 11.83, 24.1], [9.8, 15.6, 24.78], [5.87, 9.64, 24.79], [5.87, 13.44, 25.55], [6.66, 7.58, 25.61], [6.63, 11.31, 26.25], [8.99, 11.4, 26.28], [9.8, 9.3, 26.93], [9.02, 15.19, 26.95], [9.84, 13.1, 27.69], [5.88, 7.15, 27.83], [5.84, 10.84, 28.42], [9.77, 16.79, 28.52], [6.22, 3.34, 15.29]], "top_of_the_easiest_route_A": [[3.54, 4.11, 0.16], [2.74, 6.13, 0.96], [0.42, 6.31, 1.09], [0.44, 2.55, 1.24], [-0.37, 8.4, 1.69], [2.58, 3.0, 29.02], [0.3, 2.9, 29.39], [0.38, 6.83, 29.52], [2.65, 7.54, 29.79], [2.7, 9.84, 30.5], [12.96, 4.11, 0.16], [12.17, 6.13, 0.96], [9.85, 6.31, 1.09], [9.87, 2.55, 1.24], [9.06, 8.4, 1.69], [12.01, 3.0, 29.02], [9.72, 2.9, 29.39], [9.81, 6.83, 29.52], [12.08, 7.54, 29.79], [12.13, 9.84, 30.5], [9.82, 9.99, 0.16], [9.02, 12.01, 0.96], [6.7, 12.19, 1.09], [6.73, 8.43, 1.24], [5.92, 14.28, 1.69], [8.86, 8.88, 29.02], [6.58, 8.78, 29.39], [6.67, 12.71, 29.52], [8.94, 13.42, 29.79], [8.99, 15.72, 30.5], [3.51, 10.38, 2.04], [-0.45, 4.5, 2.21], [-0.32, 0.8, 2.73], [3.64, 6.7, 2.99], [2.76, 8.8, 3.62], [0.41, 8.83, 3.81], [0.41, 4.99, 4.37], [2.78, 5.06, 4.44], [0.44, 1.22, 4.99], [-0.37, 7.08, 5.15], [3.57, 9.23, 5.78], [-0.35, 3.3, 5.8], [2.78, 11.32, 6.51], [3.57, 5.47, 6.6], [2.78, 7.58, 7.27], [0.42, 7.52, 7.32], [0.43, 3.73, 7.98], [2.79, 3.76, 8.02], [-2.72, 5.84, 8.71], [-0.36, 5.81, 8.75], [-0.36, 2.05, 9.42], [3.56, 8.0, 9.44], [3.56, 4.2, 10.2], [2.77, 10.07, 10.25], [2.8, 6.34, 10.9], [0.44, 6.24, 10.93], [-0.36, 8.34, 11.58], [0.42, 2.46, 11.59], [-0.4, 4.54, 12.35], [3.55, 10.49, 12.48], [3.59, 6.8, 13.08], [-0.3, 0.87, 13.19], [0.58, 8.74, 13.68], [2.86, 8.85, 14.06], [2.77, 4.94, 14.18], [0.49, 4.23, 14.46], [0.45, 1.93, 15.19], [-0.38, 7.65, 15.5], [0.41, 5.63, 16.3], [2.73, 5.45, 16.43], [2.71, 9.21, 16.57], [3.52, 3.35, 17.03], [-0.35, 1.37, 17.39], [3.6, 7.26, 17.55], [3.47, 10.95, 18.08], [-0.49, 5.06, 18.34], [0.39, 2.96, 18.97], [2.74, 2.93, 19.15], [2.74, 6.77, 19.71], [0.37, 6.71, 19.79], [2.72, 10.54, 20.34], [3.52, 4.68, 20.5], [-0.42, 2.53, 21.13], [3.5, 8.45, 21.15], [0.36, 0.44, 21.86], [-0.42, 6.29, 21.94], [0.37, 4.18, 22.62], [2.73, 4.24, 22.67], [2.72, 8.03, 23.33], [0.36, 8.0, 23.37], [5.86, 5.92, 24.07], [3.5, 5.94, 24.1], [3.51, 9.71, 24.77], [-0.42, 3.76, 24.79], [-0.42, 7.56, 25.55], [0.38, 1.68, 25.59], [0.35, 5.42, 26.24], [2.7, 5.52, 26.27], [3.51, 3.42, 26.92], [2.74, 9.3, 26.94], [3.56, 7.22, 27.68], [-0.4, 1.27, 27.82], [-0.45, 4.96, 28.42], [3.48, 10.9, 28.51], [12.94, 10.39, 2.04], [8.98, 4.5, 2.21], [9.11, 0.8, 2.73], [13.07, 6.7, 2.99], [12.19, 8.8, 3.61], [9.84, 8.83, 3.81], [9.84, 4.99, 4.37], [12.21, 5.05, 4.44], [9.86, 1.22, 4.99], [9.06, 7.08, 5.15], [13.0, 9.23, 5.78], [9.07, 3.3, 5.8], [12.21, 11.32, 6.5], [13.0, 5.46, 6.6], [12.2, 7.57, 7.26], [9.85, 7.52, 7.32], [9.86, 3.73, 7.99], [12.21, 3.76, 8.02], [6.71, 5.84, 8.72], [9.07, 5.82, 8.75], [9.06, 2.05, 9.43], [13.0, 8.0, 9.42], [13.0, 4.18, 10.19], [12.18, 10.06, 10.21], [12.22, 6.33, 10.86], [9.86, 6.23, 10.93], [9.07, 8.34, 11.58], [9.85, 2.45, 11.6], [9.02, 4.53, 12.35], [12.98, 10.5, 12.41], [13.06, 6.72, 13.03], [9.09, 0.85, 13.18], [9.94, 8.8, 13.7], [12.33, 8.98, 14.14], [12.2, 4.91, 14.19], [9.92, 4.21, 14.46], [9.88, 1.91, 15.18], [9.04, 7.65, 15.51], [9.84, 5.62, 16.29], [12.16, 5.45, 16.42], [12.11, 9.2, 16.67], [12.95, 3.35, 17.02], [9.07, 1.38, 17.38], [13.04, 7.24, 17.57], [12.9, 10.98, 18.1], [8.93, 5.06, 18.33], [9.82, 2.97, 18.96], [12.17, 2.93, 19.15], [12.16, 6.76, 19.73], [9.79, 6.7, 19.79], [12.14, 10.54, 20.36], [12.95, 4.67, 20.5], [9.01, 2.53, 21.13], [12.93, 8.45, 21.15], [9.8, 0.44, 21.86], [9.01, 6.29, 21.95], [9.8, 4.18, 22.62], [12.16, 4.24, 22.67], [12.15, 8.03, 23.34], [9.79, 8.0, 23.37], [15.3, 5.92, 24.07], [12.94, 5.94, 24.1], [12.94, 9.71, 24.77], [9.01, 3.76, 24.79], [9.01, 7.56, 25.55], [9.81, 1.68, 25.59], [9.78, 5.42, 26.24], [12.14, 5.52, 26.27], [12.94, 3.42, 26.92], [12.16, 9.3, 26.94], [12.99, 7.22, 27.68], [9.02, 1.27, 27.82], [8.98, 4.96, 28.42], [12.91, 10.9, 28.51], [9.79, 16.27, 2.04], [5.84, 10.38, 2.21], [5.97, 6.68, 2.73], [9.93, 12.58, 2.99], [9.04, 14.68, 3.62], [6.7, 14.71, 3.81], [6.7, 10.87, 4.37], [9.07, 10.93, 4.44], [6.72, 7.1, 5.0], [5.92, 12.96, 5.15], [9.86, 15.11, 5.78], [5.93, 9.18, 5.8], [9.07, 17.2, 6.51], [9.85, 11.35, 6.6], [9.06, 13.46, 7.27], [6.71, 13.4, 7.32], [6.71, 9.61, 7.98], [9.06, 9.64, 8.02], [3.57, 11.72, 8.72], [5.93, 11.7, 8.75], [5.92, 7.93, 9.43], [9.85, 13.88, 9.44], [9.84, 10.08, 10.19], [9.06, 15.96, 10.25], [9.08, 12.22, 10.9], [6.73, 12.12, 10.93], [5.93, 14.22, 11.58], [6.69, 8.34, 11.6], [5.88, 10.42, 12.35], [9.84, 16.37, 12.48], [9.88, 12.71, 13.07], [5.95, 6.74, 13.17], [6.85, 14.64, 13.68], [9.14, 14.75, 14.06], [9.04, 10.87, 14.2], [6.78, 10.1, 14.46], [6.73, 7.79, 15.17], [5.9, 13.53, 15.49], [6.7, 11.5, 16.29], [9.02, 11.34, 16.45], [8.99, 15.1, 16.57], [9.77, 9.24, 17.05], [5.93, 7.25, 17.38], [9.88, 13.15, 17.56], [9.75, 16.84, 18.08], [5.79, 10.94, 18.33], [6.67, 8.84, 18.96], [9.01, 8.81, 19.17], [9.02, 12.65, 19.72], [6.65, 12.58, 19.79], [9.0, 16.42, 20.34], [9.8, 10.56, 20.5], [5.86, 8.41, 21.13], [9.79, 14.34, 21.15], [6.65, 6.32, 21.86], [5.87, 12.17, 21.94], [6.66, 10.06, 22.62], [9.01, 10.12, 22.67], [9.0, 13.91, 23.34], [6.65, 13.88, 23.37], [12.15, 11.8, 24.07], [9.79, 11.82, 24.1], [9.8, 15.59, 24.77], [5.87, 9.64, 24.79], [5.87, 13.44, 25.54], [6.66, 7.56, 25.59], [6.63, 11.3, 26.24], [8.99, 11.4, 26.27], [9.8, 9.3, 26.92], [9.02, 15.18, 26.94], [9.84, 13.1, 27.68], [5.88, 7.15, 27.82], [5.84, 10.84, 28.42], [9.77, 16.78, 28.51], [8.44, -4.06, 13.53]]}, "run_times": ["search for forms and paths on the learned potential PET-MAD (253 atoms): 6,388 s on 16 vCPUs (AMD EPYC).", "r²SCAN relaxations of forms, paths and saddles in the DFT code, 91 runs (253 atoms): 105 to 5,048 s each on 16 vCPUs (AMD EPYC, AMD EPYC 9755, Intel Xeon, Intel Xeon 6975P-C, Intel Xeon Platinum 8259CL, Intel Xeon Platinum 8375C, Intel Xeon Platinum 8488C).", "search for forms and paths on the learned potential PET-MAD, 10 runs (217 to 253 atoms): 3 to 1,810 s each on 8 vCPUs (AMD EPYC, Intel Xeon).", "r²SCAN single point, with a search for lower electronic states, in the DFT code, 19 runs (216 to 253 atoms): 17 to 37 s each on one H100.", "HSE06 stresses of the perfect crystal, for its lattice, in the DFT code (2 atoms): 7 s on 16 vCPUs (AMD EPYC).", "HSE06 single point, with a search for lower electronic states, in the DFT code, 6 runs (217 to 253 atoms): 42 to 66 s each on one H100.", "r²SCAN electronic permittivity of the perfect crystal (2 atoms): 3 s on 16 vCPUs (AMD EPYC).", "DD-PBE0 stresses of the perfect crystal, for its lattice, in the DFT code (2 atoms): 12 s on 16 vCPUs (AMD EPYC).", "DD-PBE0 single point, with a search for lower electronic states, in the DFT code, 5 runs (253 atoms): 60 to 71 s each on one H100.", "PBEsol stresses of the perfect crystal, for its lattice, in the DFT code (2 atoms): 3 s on 16 vCPUs (AMD EPYC).", "PBEsol single point, with a search for lower electronic states, in the DFT code, 5 runs (253 atoms): 16 to 24 s each on one H100.", "r²SCAN single point, with a search for lower electronic states, in the DFT code (252 atoms): 18 s on one H200.", "HSE06 single point, with a search for lower electronic states, in the DFT code, 3 runs (216 to 252 atoms): 39 to 48 s each on one H200.", "DD-PBE0 single point, with a search for lower electronic states, in the DFT code, 4 runs (216 to 252 atoms): 41 to 59 s each on one H200.", "PBEsol single point, with a search for lower electronic states, in the DFT code, 4 runs (216 to 252 atoms): 12 to 18 s each on one H200.", "r²SCAN band edges of the perfect crystal (2 atoms): 3 s on 16 vCPUs (AMD EPYC).", "HSE06 band edges of the perfect crystal (2 atoms): 5 s on 16 vCPUs (AMD EPYC).", "DD-PBE0 band edges of the perfect crystal (2 atoms): 6 s on 16 vCPUs (AMD EPYC).", "PBEsol band edges of the perfect crystal (2 atoms): 3 s on 16 vCPUs (AMD EPYC).", "r²SCAN relaxations of forms, paths and saddles in the DFT code, 5 runs (217 atoms): 297 to 2,229 s each on 8 vCPUs (AMD EPYC).", "r²SCAN single point, with a search for lower electronic states, in the DFT code, 2 runs (217 atoms): 251 to 413 s each on 16 vCPUs (AMD EPYC)."]}